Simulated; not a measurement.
{"property": "segregation of a dopant, solute or vacancy to a planar fault", "host": "InN", "host_structure": "wurtzite", "fault": "I2 stacking fault on (0 0 0 1)", "guest": "Sb on a site of N, neutral", "series": ["Guests on sites of N at the I2 stacking fault on (0 0 0 1) in wurtzite InN"], "definition": "A segregation energy is that of the cell with the guest at a site, less that with it at the reference, 11.1 Å from the fault's middle. A negative one means that the fault binds the guest. The record is for this charge alone, which needn't be the stable one.", "method": "r²SCAN, with plane waves and PAW, in a fixed periodic cell of 192 sites, in which the faults lie 23 Å apart and the guest 12.3 Å from its images. The learned potential PET-MAD, which knows no charge, relaxed 24 starts, with the guest or its neighbours pushed off each site. r²SCAN relaxed every atom, from each ideal site, shaken and without symmetry. The plane waves faded out smoothly about a cutoff of 510 eV, with Gaussian smearing of 0.01 eV, and energies are taken to zero width. The k-mesh was 2×2×1, shifted off Γ. The DFT code's search for lower electronic states ran on each final structure, and included magnetic ones. HSE06 and PBEsol repeated the main sites as single points on r²SCAN's structures, at 480 and 480 eV. The structures were scaled by 0.998 for PBEsol, which brings the pure host to that functional's own volume. There is no spin–orbit coupling, and no vibration or temperature. Neighbours are listed out to 2.64 Å, or to 1.22 times the nearest one's distance if that is more.", "known_errors": "No segregation energy has been checked against a measurement. Wider or longer cells moved ten guests' energies by 0.003 eV (3%) on average, and at most by 0.019. A search with about three times the starts, and harder shakes, changed one of 32 cases drawn at random by over 0.01 eV: an interstitial H, by 0.08. None of those guests had a lone pair.", "segregation_energy_on_the_site_nearest_the_fault's_middle_eV": {"r2SCAN": -0.202, "HSE06": -0.222, "PBEsol": -0.17}, "agreement": "The methods agree on the sign. They span 0.052, or 26% of their mean size.", "sites": [{"height_ang": -0.35, "segregation_energy_eV": {"r2SCAN": -0.202, "HSE06": -0.222, "PBEsol": -0.17}, "r2SCAN": {"without_the_guest": {"stacking": "cubic", "neighbours_ang": "3 In at 2.166, 1 In at 2.174", "bader_charge_e": -1.53}, "neighbours_ang": "3 In at 2.617, 1 In at 2.640", "move_off_the_site_ang": 0.06, "bader_charge_e": -0.72, "gap_on_a_mesh_that_misses_the_band_edges_eV": 0.9}}, {"height_ang": 2.52, "segregation_energy_eV": {"r2SCAN": -0.073, "HSE06": -0.085, "PBEsol": -0.057}, "r2SCAN": {"without_the_guest": {"stacking": "cubic", "neighbours_ang": "3 In at 2.164, 1 In at 2.174", "bader_charge_e": -1.54}, "neighbours_ang": "4 In at 2.619", "move_off_the_site_ang": 0.05, "bader_charge_e": -0.75, "gap_on_a_mesh_that_misses_the_band_edges_eV": 0.96}}, {"height_ang": -3.22, "segregation_energy_eV": {"r2SCAN": -0.107}, "r2SCAN": {"without_the_guest": {"stacking": "hexagonal", "neighbours_ang": "4 In at 2.165", "bader_charge_e": -1.54}, "neighbours_ang": "3 In at 2.616, 1 In at 2.641", "move_off_the_site_ang": 0.04, "bader_charge_e": -0.74, "gap_on_a_mesh_that_misses_the_band_edges_eV": 0.83}}, {"height_ang": 5.39, "segregation_energy_eV": {"r2SCAN": 0.026}, "r2SCAN": {"without_the_guest": {"stacking": "hexagonal", "neighbours_ang": "3 In at 2.162, 1 In at 2.168", "bader_charge_e": -1.55}, "neighbours_ang": "3 In at 2.618, 1 In at 2.623", "move_off_the_site_ang": 0.04, "bader_charge_e": -0.76, "gap_on_a_mesh_that_misses_the_band_edges_eV": 0.96}}, {"height_ang": -8.95, "segregation_energy_eV": {"r2SCAN": 0.0}, "r2SCAN": {"without_the_guest": {"stacking": "hexagonal", "neighbours_ang": "3 In at 2.163, 1 In at 2.168", "bader_charge_e": -1.55}, "neighbours_ang": "3 In at 2.619, 1 In at 2.636", "move_off_the_site_ang": 0.08, "bader_charge_e": -0.76, "gap_on_a_mesh_that_misses_the_band_edges_eV": 0.84}}, {"height_ang": 11.12, "role": "the reference", "stands_at_eV": 0.0, "r2SCAN": {"without_the_guest": {"stacking": "hexagonal", "neighbours_ang": "3 In at 2.163, 1 In at 2.168", "bader_charge_e": -1.55}, "neighbours_ang": "3 In at 2.619, 1 In at 2.636", "move_off_the_site_ang": 0.08, "bader_charge_e": -0.76, "gap_on_a_mesh_that_misses_the_band_edges_eV": 0.88}}], "change_in_the_fault's_energy_for_each_percent_of_those_sites_mJ_per_m2": {"about": "It's an estimate for dilute guests spread at random, with no segregation. One part sums the energies on the 4 atomic planes of N nearest the fault, and is uncertain by about 0.3, from the reference alone. The other is from the fault's own stress, as each per cent changes the lattice by +0.277%, taken as alike along all axes.", "r2SCAN": -2.2, "its_parts": {"from_the_sites": -5.2, "from_the_lattice": 3.0}}, "relaxation_volume_at_the_reference_from_the_cell's_pressure_r2SCAN_ang3": 26.0, "clean_fault_r2SCAN": {"energy_mJ_per_m2": 83.4, "expansion_along_the_normal_ang": 0.038, "volume_for_each_site_ang3": 15.62}, "perfect_crystal_r2SCAN": {"space_group": "P6_3mc (186)", "unstrained_cell_to_which_the_indices_refer": {"a_ang": 3.548, "b_ang": 3.548, "c_ang": 5.722, "alpha": 90.0, "beta": 90.0, "gamma": 120.0}, "bulk_modulus_at_fixed_shape_and_sites_GPa": 140, "unstrained_gap_eV": 0.08}, "structures_r2SCAN": {"about": "The atoms are those nearest the guest, in Å from it, with z along the fault's normal.", "cell_ang": [[10.643, -6.145, 0.0], [0.0, 12.289, 0.0], [-1.774, -1.024, 22.926]], "at_a_height_of_-0.35_ang": ["Sb 0.000 0.000 0.000", "In 2.122 1.225 0.918", "In -0.002 -2.451 0.917", "In -2.124 1.223 0.917", "In -0.001 -0.001 -2.640", "N -0.001 2.136 -2.943", "N 1.850 -1.069 -2.942", "N -1.852 -1.070 -2.944", "N 1.828 -3.191 0.060", "N -1.849 3.179 0.060", "N 1.848 3.180 0.061", "N 3.678 0.010 0.061", "N -1.831 -3.192 0.060", "N -3.680 0.010 0.060", "N 1.846 1.066 3.061", "N -0.002 -2.133 3.060", "N -1.849 1.066 3.060"], "at_the_reference": ["Sb 0.000 0.000 0.000", "In -2.117 -1.223 0.938", "In 0.001 2.445 0.938", "In 2.118 -1.222 0.938", "In -0.001 -0.002 -2.636", "In 0.001 0.001 3.576", "N 0.000 2.133 -2.937", "N 1.849 -1.069 -2.936", "N -1.850 -1.070 -2.937", "N -1.822 3.191 0.080", "N 1.852 -3.174 0.081", "N -3.676 -0.017 0.080", "N 1.823 3.192 0.081", "N 3.676 -0.017 0.081", "N -1.852 -3.175 0.080", "N -1.836 -1.060 3.069", "N 0.001 2.123 3.069", "N 1.838 -1.060 3.069"]}, "run_times": ["r²SCAN relaxation of the perfect crystal, in the DFT code (4 atoms): 14 s on 8 vCPUs (AMD EPYC).", "r²SCAN relaxation of a fault, with single points of it and of the perfect crystal, in the DFT code (16 atoms): 78 s on 16 vCPUs (AMD EPYC).", "a search of a guest's sites and forms on the learned potential PET-MAD (192 atoms): 134 s on 16 vCPUs (AMD EPYC).", "r²SCAN runs of the wide cell without a guest, in the DFT code, 2 runs (192 atoms): 41 to 160 s each on 16 vCPUs (AMD EPYC, Intel Xeon).", "r²SCAN relaxation and single point of a guest at one site, in the DFT code, 6 runs (192 atoms): 408 to 1,174 s each on 16 vCPUs (AMD EPYC, Intel Xeon).", "HSE06 single points on r²SCAN's structures, in the DFT code (192 atoms): 3,267 s on 32 vCPUs (AMD EPYC 9755).", "PBEsol search for the perfect crystal's volume, in the DFT code (4 atoms): 5 s on 8 vCPUs (AMD EPYC).", "PBEsol single points on r²SCAN's structures, in the DFT code, 3 runs (192 atoms): 383 to 550 s each on 16 vCPUs (AMD EPYC 9755, Intel Xeon)."]}